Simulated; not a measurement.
{"reaction": "Ga(CH3)3 + CH3OH → Ga(CH3O)(CH3)2 + CH4", "what": "Protolysis in the gas: the CH3O of CH3OH takes the place of CH3 on Ga, and that leaves with its H.", "about": "One reaction of two uncharged molecules in the gas. The first is a precursor for atomic layer or chemical vapour deposition, a fragment of one or the product of its earlier exchanges, and the other a co-reactant, etchant, by-product or radical that it may meet. Such reactions run where doses overlap, and are only analogues of those on a surface. The reaction was listed by rule, so the same pair may react faster in another way, and its molecules may never have been made. Each is taken as a monomer, though some, such as BH3 and many of Al's, dimerise. Formulas show which atoms are joined, and no multiple bonds.", "method": {"program": "PySCF 2.15.1, in Gaussian basis sets with density fitting. Elements beyond Kr have scalar-relativistic core potentials, and lighter ones no relativity.", "search": "The learned potential OrbMol-v2 searched each molecule's shapes, conformers and spins. It sought the path from random guesses with the bonds half made, and by drawing the free molecules together, and followed each saddle down on both sides. Isomers of one complex are taken to interconvert freely.", "structures": "The lowest few forms of each molecule and the lowest path's saddles were relaxed in ωB97X-D3(BJ), in def2-TZVP with def2-SVP on C and H. So were that path's intermediates, and the reactants' complex and the deepest one where the potential binds them by over 34 kJ/mol, in one whole spin. That functional also gave the harmonic vibrations (by finite differences), the dipoles, the Mayer bond orders and the Hirshfeld charges, whose free atoms are spherical, spin-restricted Hartree–Fock ones.", "energies": "Single points on those structures in def2-TZVPD, with no counterpoise correction. ωB97M-V is the main method, and each molecule has the spin that is lowest in it. Open shells are unrestricted, and so is a singlet saddle, pair's complex or molecule with a partly filled d shell, where ωB97X-D3(BJ) finds that lower. Those states were tested for stability only in that functional, from which the others start. The d⁰ molecules of Cr, Ru and Os were tested too, unless a doubt says otherwise, but are taken as open shells only where all four functionals prefer that by 8 kJ/mol or more, since exact exchange favours it. Other singlet molecules are restricted and untested. r²SCAN has no exact exchange, and usually puts barriers too low. Spin–orbit coupling is left out, but for the levels of free O, OH and halogen atoms, which are from separate first-order PBE0 runs in our DFT code.", "CCSD(T)": "On restricted Hartree–Fock orbitals with a frozen core, in def2-TZVPP, plus MP2's change on going to def2-QZVPP. It isn't extrapolated to a complete basis. Transition metals' outer s and p shells, and the d shells of Ga to Br and In to I, are correlated in these valence bases with no counterpoise correction, which overbinds their saddles and complexes (by up to 26 kJ/mol, or 39%, in a few tests in MP2).", "thermal_terms": "Ideal gases at 1 bar, of rigid rotors with unscaled harmonic vibrations, each in one conformer. The entropy of modes under about 100 cm⁻¹ is damped by Grimme's formula. All the methods share these terms.", "rates": "Transition-state theory from the free reactants over each saddle, with Eckart's tunnelling. That is in series with their meeting, as hard spheres 5 Å across, and with the products' parting, by detailed balance with such a meeting (or for a single product, with its falling apart at kT/h). They're forward rates, in the limit of high pressure, with any complex in a steady state. An error of 10 kJ/mol changes one eightfold at 300 °C. The shared entropies' error can be tenfold too, and isn't in the spread."}, "known_errors": ["Against measurements on small molecules, ωB97M-V missed three of our five marks. Its reaction enthalpies are off by 7 kJ/mol on average (8%) in 27 cases with no transition metal, which passed, and by 20 (24%) in 14 with one, which missed. Its 16 rates of abstraction are off threefold on average, which passed. Its 12 other rates are off twentyfold, and their changes between like cases by 106%, which missed. The worst are its only two of transition metals: Ti(NMe2)4 with NH3 is ten million times too slow, for no known reason, and Fe(CO)4 with H2, which changes spin, 20,000 times too fast. Its 20 activation energies are off by 7 kJ/mol (42%), which missed. In that order CCSD(T), which lacks that Ti case, is off by 6%, 16%, elevenfold, eightfold and 21%. Four more cases have no calculated rate. Nearly all the rates are of silanes and germanes, and none is of Mo, W, Ru, Rh or Ir, nor of an exchange between centres, a silylation, an addition to an oxo or a transfer of O.", "In 47 random cases with a rate, most of them small, a separate search from other random starts gave one over ten times higher in 1 (2%), by 300,000 times, and over ten times lower in 2.", "DFT refines only the potential's lowest saddle for a stage, unless that fails. "], "molecules": {"Ga(CH3)3": {"spin": "singlet", "reacting_bonds": ["Ga–C 1.97 Å, order 1.03"], "charges_e": ["Ga +0.52"], "dipole_D": 0.0, "symmetry_number": 6}, "CH3OH": {"spin": "singlet", "reacting_bonds": ["H–O 0.96 Å, order 0.98"], "dipole_D": 1.78, "symmetry_number": 1}, "Ga(CH3O)(CH3)2": {"spin": "singlet", "reacting_bonds": ["Ga–O 1.80 Å, order 1.02"], "charges_e": ["Ga +0.56"], "dipole_D": 1.68, "symmetry_number": 1}, "CH4": {"spin": "singlet", "reacting_bonds": ["H–C 1.10 Å, order 1.00"], "dipole_D": 0.0, "symmetry_number": 12}}, "reaction_enthalpy_at_298_K_kJ_mol": {"ωB97M-V": -87.9, "PW6B95-D3(BJ)": -91.4, "PBE0-D3(BJ)": -84.5, "r²SCAN-D4": -95.3, "CCSD(T)": -89.5, "range": "10.8 kJ/mol, 12% of their mean size", "signs": "agree"}, "of_which_zero_point_kJ_mol": 0.4, "reaction_entropy_at_298_K_J_mol_K": -20.9, "ωB97M-V_reaction_free_energy_at_1_bar_kJ_mol": {"100 °C": -80.0, "200 °C": -77.9, "300 °C": -75.6, "400 °C": -73.3}, "paths": [{"whole_spin": "singlet", "tries": 192, "path": "The lowest found. A lower one may exist.", "stages": [{"saddle_between": "the reactants' complex and the products' complex, by descents on the potential, whose saddle is like this one", "imaginary_mode_cm-1": "1359i", "enthalpy_over_the_free_reactants_at_298_K_kJ_mol": {"ωB97M-V": 31.8, "PW6B95-D3(BJ)": 34.1, "PBE0-D3(BJ)": 24.4, "r²SCAN-D4": 11.5, "CCSD(T)": 31.2, "range": "22.6 kJ/mol, 85% of their mean size", "signs": "agree"}, "of_which_zero_point_kJ_mol": -3.7, "entropy_at_298_K_J_mol_K": -161.0, "parting": ["Ga–C 2.22 Å, order 0.56", "H–O 1.22 Å, order 0.45"], "forming": ["Ga–O 2.00 Å, order 0.50", "H–C 1.43 Å, order 0.44"], "other_bonds_between_the_two": ["Ga–H 1.86 Å, order 0.12"], "charge_on_the_first_reactants_atoms_e": 0.05, "structure_Å": "Ga 0.00 0.00 0.00; C -1.30 -1.44 -0.28; H -2.31 -1.02 -0.42; H -1.32 -2.13 0.58; H -1.05 -2.03 -1.18; C -0.85 1.45 1.44; H -0.33 2.35 1.81; H -1.94 1.58 1.56; H -0.57 0.65 2.16; C 1.95 -0.09 0.24; H 2.37 0.88 0.53; H 2.21 -0.82 1.02; H 2.44 -0.41 -0.69; C 0.53 2.43 -1.60; H 1.21 1.91 -2.30; H 1.14 2.82 -0.76; H 0.09 3.29 -2.13; O -0.49 1.56 -1.15; H -0.74 1.71 0.04"}], "lowest_complexes_found": [{"what": "the reactants' complex", "enthalpy_over_the_free_reactants_at_298_K_kJ_mol": {"ωB97M-V": -51.2, "PW6B95-D3(BJ)": -44.4, "PBE0-D3(BJ)": -46.7, "r²SCAN-D4": -53.0, "range": "8.6 kJ/mol, 18% of their mean size", "signs": "agree"}, "entropy_at_298_K_J_mol_K": -143.4, "parting": ["Ga–C 1.99 Å, order 1.02", "H–O 0.97 Å, order 0.95"], "forming": ["Ga–O 2.20 Å, order 0.26", "H–C 3.03 Å, order 0.00"], "charge_on_the_first_reactants_atoms_e": -0.22}]}], "rates": {"°C": [100, 200, 300, 400], "log10_rate_constant_cm3_per_molecule_and_s": {"ωB97M-V": [-18.7, -17.8, -17.1, -16.5], "PW6B95-D3(BJ)": [-19.0, -18.0, -17.3, -16.7], "PBE0-D3(BJ)": [-17.7, -17.0, -16.4, -16.0], "r²SCAN-D4": [-16.0, -15.6, -15.3, -15.0], "CCSD(T)": [-18.6, -17.7, -17.0, -16.5], "range": [3.0, 2.4, 2.0, 1.7]}, "ωB97M-V_log10_chance_per_collision": [-9.3, -8.5, -7.8, -7.3], "ωB97M-V_limited_at_300_°C_by": "a saddle", "ωB97M-V_tunnelling_factor_at_the_highest_saddle": [3.6, 2.1, 1.7, 1.5]}, "run_times": ["search over shapes, conformers and spins, with the learned potential OrbMol-v2, 4 runs (5 to 14 atoms): 9 to 44 s each on 4 vCPUs (AMD EPYC, Intel Xeon).", "ωB97X-D3(BJ) relaxations and vibrations, and single points in four functionals, in PySCF, 3 runs (5 to 13 atoms): 15 to 341 s each on 4 vCPUs (AMD EPYC, Intel Xeon).", "ωB97X-D3(BJ) relaxations and vibrations, and single points in four functionals, in PySCF (14 atoms): 282 s on 8 vCPUs (AMD EPYC).", "search for a reaction's path, with the learned potential OrbMol-v2, 2 runs (19 atoms): 549 to 878 s each on 16 vCPUs (AMD EPYC).", "ωB97X-D3(BJ) saddle search and vibrations, and single points in four functionals, in PySCF (19 atoms): 748 s on 8 vCPUs (AMD EPYC).", "ωB97X-D3(BJ) relaxation of a complex, its vibrations, and single points in four functionals, in PySCF (19 atoms): 891 s on 8 vCPUs (AMD EPYC).", "CCSD(T) in a triple-zeta basis, and MP2 in that and a quadruple-zeta one, in PySCF (19 atoms): 1,581 s on 32 vCPUs (Intel Xeon).", "CCSD(T) in a triple-zeta basis, and MP2 in that and a quadruple-zeta one, in PySCF (13 atoms): 567 s on 8 vCPUs (Intel Xeon).", "CCSD(T) in a triple-zeta basis, and MP2 in that and a quadruple-zeta one, in PySCF, 2 runs (5 to 6 atoms): 7 to 21 s each on 4 vCPUs (AMD EPYC).", "CCSD(T) in a triple-zeta basis, and MP2 in that and a quadruple-zeta one, in PySCF (14 atoms): 590 s on 16 vCPUs (AMD EPYC)."]}